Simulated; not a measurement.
{"series": "Core-level shifts of the host's atoms around a guest on a site of N in wurtzite GaN", "what_changes": "the guest and the charge, and with them at times the shape or the kind of site", "about": "These values are gathered from the members' own records, and the series may have further members that aren't given here. A pair of members is compared in the methods that have both. The methods disagree on it if two put it in opposite orders, each by more than any stated margin, and it's otherwise too close to tell if one is within that margin. Signs are counted likewise. A percentage is null where the mean size is within the margin. Agreement between methods doesn't show that they're right.", "quantities": [{"quantity": "the Ga 2p shift of the defect's own Ga, or else of the one whose bonds it changes most, or if our count of bonds finds none, of the one within 5.5 Å that has the largest initial-state shift, against its own site in the perfect crystal (or, if it's on none, the mean of the sites), in eV", "methods_and_checks": ["Each is a ΔSCF shift in VASP, with a whole core hole, on r²SCAN's structure in a cell of 156 sites, and is positive for a higher binding energy. A small v is a vacancy. This method missed its lab check: r²SCAN's shifts of hosts' atoms were a mean 56% off those measured for the same bonds at surfaces, at interfaces and in films, mostly too large at charged defects and too small at neutral ones, and its shifts of guests were 89% off. That of Si–H in silicon had the wrong sign, and no metal's line was checked."], "members": [{"member": "As_N(0)", "note": "The Ga is on or near a site of its own, 2.3 Å from the nearest part of the defect, and has 3 N at 1.94 Å and 1 As at 2.25 Å.", "r²SCAN": -0.14, "HSE06": -0.14, "PBEsol": -0.12}, {"member": "Cl_N(+2)", "note": "The Ga is on or near a site of its own, 2.4 Å from the nearest part of the defect, and has 3 N at 1.88 to 1.89 Å and 1 Cl at 2.37 Å.", "r²SCAN": 1.49, "HSE06": 1.52, "PBEsol": 1.43}, {"member": "F_N(+2)", "note": "The Ga is on or near a site of its own, 2.2 Å from the nearest part of the defect, and has 3 N at 1.88 to 1.89 Å and 1 F at 2.20 Å.", "r²SCAN": 1.6, "HSE06": 1.64, "PBEsol": 1.52}, {"member": "F_N(0)", "note": "The Ga is on or near a site of its own, 2.8 Å from the nearest part of the defect, and has 3 N at 1.99 to 2.06 Å. Another Ga's initial-state shift in r²SCAN is the other way, +0.63 eV against this one's -0.23.", "r²SCAN": -0.62, "HSE06": -0.61, "PBEsol": -0.55}, {"member": "Ge_N(-1)", "note": "The Ga is on or near a site of its own, 2.2 Å from the nearest part of the defect, and has 3 N at 1.96 Å and 1 Ge at 2.21 Å.", "r²SCAN": -0.96, "HSE06": -0.99, "PBEsol": -0.91}, {"member": "O_N(+1)", "note": "The Ga is on or near a site of its own, 2.0 Å from the nearest part of the defect, and has 3 N at 1.92 Å and 1 O at 2.03 Å.", "r²SCAN": 0.9, "HSE06": 0.93, "PBEsol": 0.86}, {"member": "P_N(0)", "note": "The Ga is on or near a site of its own, 2.2 Å from the nearest part of the defect, and has 3 N at 1.94 Å and 1 P at 2.20 Å.", "r²SCAN": -0.14, "HSE06": -0.14, "PBEsol": -0.13}, {"member": "S_N(+1)", "note": "The Ga is on or near a site of its own, 2.3 Å from the nearest part of the defect, and has 3 N at 1.91 Å and 1 S at 2.25 Å.", "r²SCAN": 0.73, "HSE06": 0.75, "PBEsol": 0.71}, {"member": "Sb_N(0)", "note": "The Ga is on or near a site of its own, 2.4 Å from the nearest part of the defect, and has 3 N at 1.94 Å and 1 Sb at 2.37 Å.", "r²SCAN": -0.15, "HSE06": -0.16, "PBEsol": -0.14}, {"member": "Se_N(+1)", "note": "The Ga is on or near a site of its own, 2.3 Å from the nearest part of the defect, and has 3 N at 1.91 Å and 1 Se at 2.32 Å.", "r²SCAN": 0.69, "HSE06": 0.71, "PBEsol": 0.67}, {"member": "Si_N(-1)", "note": "The Ga is on or near a site of its own, 2.2 Å from the nearest part of the defect, and has 3 N at 1.96 Å and 1 Si at 2.19 Å.", "r²SCAN": -1.0, "HSE06": -1.03, "PBEsol": -0.95}], "agreement": {"margin": 0.1, "all methods": {"on_each_member's_sign": {"agree": 11, "disagree": 0}, "on_each_pair's_order": {"agree": 49, "disagree": 0, "too_close_to_tell": 6}}, "HSE06 against r²SCAN": {"on_each_member's_sign": {"agree": 11, "disagree": 0}, "on_each_pair's_order": {"agree": 50, "disagree": 0, "too_close_to_tell": 5}, "mean_difference": 0.00727, "mean_absolute_difference_as_percent_of_the_mean_size": 2.6, "mean_absolute_difference_in_changes_between_members_as_percent_of_their_mean_size": 2.6}, "PBEsol against r²SCAN": {"on_each_member's_sign": {"agree": 11, "disagree": 0}, "on_each_pair's_order": {"agree": 49, "disagree": 0, "too_close_to_tell": 6}, "mean_difference": -0.000909, "mean_absolute_difference_as_percent_of_the_mean_size": 5.1, "mean_absolute_difference_in_changes_between_members_as_percent_of_their_mean_size": 5.2}}}, {"quantity": "the N 1s shift of any N that is bonded to H, or else of the defect's own N, or else of the one whose bonds it changes most, or if our count of bonds finds none, of the one within 5.5 Å that has the largest initial-state shift, against its own site in the perfect crystal (or, if it's on none, the mean of the sites), in eV", "methods_and_checks": ["Each is a ΔSCF shift in VASP, with a whole core hole, on r²SCAN's structure in a cell of 156 sites, and is positive for a higher binding energy. A small v is a vacancy. This method missed its lab check: r²SCAN's shifts of hosts' atoms were a mean 56% off those measured for the same bonds at surfaces, at interfaces and in films, mostly too large at charged defects and too small at neutral ones, and its shifts of guests were 89% off. That of Si–H in silicon had the wrong sign, and no metal's line was checked."], "members": [{"member": "As_N(0)", "note": "The N is on or near a site of its own, 5.2 Å from the nearest part of the defect, and has 4 Ga at 1.96 Å. It was chosen for its initial-state shift.", "r²SCAN": 0.03, "HSE06": 0.03, "PBEsol": 0.03}, {"member": "Cl_N(+2)", "note": "The N is on or near a site of its own, 3.3 Å from the nearest part of the defect, and has 4 Ga at 1.89 to 1.97 Å. It was chosen for its initial-state shift.", "r²SCAN": 0.93, "HSE06": 0.95, "PBEsol": 0.91}, {"member": "F_N(+2)", "note": "The N is on or near a site of its own, 3.2 Å from the nearest part of the defect, and has 4 Ga at 1.89 to 1.97 Å. It was chosen for its initial-state shift.", "r²SCAN": 0.96, "HSE06": 0.98, "PBEsol": 0.93}, {"member": "F_N(0)", "note": "The N is on or near a site of its own, 3.4 Å from the nearest part of the defect, and has 4 Ga at 1.91 to 1.97 Å. It was chosen for its initial-state shift. Another N's initial-state shift in r²SCAN is the other way, -0.29 eV against this one's +0.32.", "r²SCAN": 0.25, "HSE06": 0.25, "PBEsol": 0.23}, {"member": "Ge_N(-1)", "note": "The N is on or near a site of its own, 3.3 Å from the nearest part of the defect, and has 4 Ga at 1.91 to 1.97 Å. It was chosen for its initial-state shift.", "r²SCAN": -0.58, "HSE06": -0.59, "PBEsol": -0.56}, {"member": "O_N(+1)", "note": "The N is on or near a site of its own, 3.2 Å from the nearest part of the defect, and has 4 Ga at 1.92 to 1.96 Å. It was chosen for its initial-state shift.", "r²SCAN": 0.5, "HSE06": 0.51, "PBEsol": 0.48}, {"member": "P_N(0)", "note": "The N is on or near a site of its own, 3.3 Å from the nearest part of the defect, and has 4 Ga at 1.93 to 1.95 Å. It was chosen for its initial-state shift.", "r²SCAN": -0.06, "HSE06": -0.06, "PBEsol": -0.06}, {"member": "S_N(+1)", "note": "The N is on or near a site of its own, 3.3 Å from the nearest part of the defect, and has 4 Ga at 1.91 to 1.96 Å. It was chosen for its initial-state shift.", "r²SCAN": 0.47, "HSE06": 0.48, "PBEsol": 0.46}, {"member": "Sb_N(0)", "note": "The N is on or near a site of its own, 5.1 Å from the nearest part of the defect, and has 4 Ga at 1.96 to 1.97 Å. It was chosen for its initial-state shift.", "r²SCAN": 0.05, "HSE06": 0.07, "PBEsol": 0.05}, {"member": "Se_N(+1)", "note": "The N is on or near a site of its own, 3.3 Å from the nearest part of the defect, and has 4 Ga at 1.91 to 1.96 Å. It was chosen for its initial-state shift.", "r²SCAN": 0.45, "HSE06": 0.46, "PBEsol": 0.44}, {"member": "Si_N(-1)", "note": "The N is on or near a site of its own, 3.3 Å from the nearest part of the defect, and has 4 Ga at 1.91 to 1.97 Å. It was chosen for its initial-state shift.", "r²SCAN": -0.58, "HSE06": -0.58, "PBEsol": -0.55}], "agreement": {"margin": 0.1, "all methods": {"on_each_member's_sign": {"agree": 8, "disagree": 0, "too_close_to_tell": 3}, "on_each_pair's_order": {"agree": 48, "disagree": 0, "too_close_to_tell": 7}}, "HSE06 against r²SCAN": {"on_each_member's_sign": {"agree": 8, "disagree": 0, "too_close_to_tell": 3}, "on_each_pair's_order": {"agree": 48, "disagree": 0, "too_close_to_tell": 7}, "mean_difference": 0.00727, "mean_absolute_difference_as_percent_of_the_mean_size": 2.1, "mean_absolute_difference_in_changes_between_members_as_percent_of_their_mean_size": 1.9}, "PBEsol against r²SCAN": {"on_each_member's_sign": {"agree": 8, "disagree": 0, "too_close_to_tell": 3}, "on_each_pair's_order": {"agree": 48, "disagree": 0, "too_close_to_tell": 7}, "mean_difference": -0.00545, "mean_absolute_difference_as_percent_of_the_mean_size": 3.3, "mean_absolute_difference_in_changes_between_members_as_percent_of_their_mean_size": 3.4}}}]}